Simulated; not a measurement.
{"subject": "Segregation of Al to the Σ3 (111)[1-10] symmetric tilt boundary of Mo (bcc)", "series": ["Guests at the Σ3 (111)[1-10] symmetric tilt boundary of Mo (bcc), in which the guest changes", "Al at the grain boundaries of Mo (bcc), in which the boundary changes", "Al at the Σ3 (111)[1-10] symmetric tilt boundary of bcc metals, in which the host changes"], "method": "Plane-wave PAW r²SCAN, at a cutoff of 450 eV, with no spin–orbit coupling, zero-point energy or entropy. The periodic cell has 120 sites and one guest for every 0.69 nm² of the boundary, 8.9 Å from its images. Its size is fixed, and its second boundary, whose atoms are held, is 13.9 Å away. The learned potential PET-MAD proposed forms at the boundary from 24 starts. r²SCAN relaxed 8 of those forms, mostly the likeliest to be lowest. The perfect crystal, in a cell of 128 sites, was searched likewise. The starts had the guest both on sites and in holes, and an atom that it replaces goes to the perfect crystal. The boundary has more symmetry than the whole cell, so some of the forms that were relaxed may be near copies. Only the lowest of any that match is listed. A guest beside a vacancy wasn't tried, and a large one may lie lower there. Relaxations ran to 0.015 eV/Å, looser than the program's default, on 6 k-points with a Gaussian smearing of 0.25 eV. Each energy is a single point on 30 k-points, at a smearing of 0.15 eV, with a search for lower electronic states, extrapolated to no smearing. In those the program solves a few k-points and interpolates to the rest, which isn't its default, and the search's trials take a coarser mesh. The other cells' meshes are about as dense. The other methods are such single points on r²SCAN's lowest structures, scaled to their own volume of Mo: PBEsol (300 eV, lengths × 0.9932) and RPBE (300 eV, lengths × 1.008). Neighbours are an element's atoms up to 1.25 times as far as its nearest. A segregation energy is a form's energy less that of the guest's lowest form in the perfect crystal, so a negative one means that the boundary binds it. Whether the guest would dissolve or precipitate isn't tested.", "known_errors": "In our tests on 14 cases in metals, twice the area moved the lowest segregation energy by 0.04 eV on average (6% of the mean size, and at most 0.20 eV), and the change in the work of separation by 0.05 eV on average (5% of the mean size, and at most 0.39 eV). Harder searches on other potentials found a form over 0.05 eV lower, in the bulk or at the boundary, in none of 40 random cases, and on the faces in 1 of 40.", "lab_check": "This sort missed its lab check, of segregation energies in metals. Differences between guests' enthalpies in one metal were off by 0.43 eV, or 139% of their measured size. The median of three of our higher-energy boundaries stood for a polycrystal. Ours is the lowest site's energy at 0 K, while a measurement is made hot, and averages over many sites.", "clean_boundary": {"method": "r²SCAN", "crystal": "bcc", "sigma": 3, "disorientation_deg": 60.0, "energy_J_m2": 2.026, "excess_volume_A": 0.26, "work_of_separation_J_m2": 4.41, "roomiest_hole_radius_A": 2.1, "roomiest_hole_radius_in_the_bulk_A": 1.76, "repeat_in_coincidence_cells": 1, "found_by": "A search of 2,861 trials on interatomic potentials, ranked by the learned PET-MAD, varied the grains' slide, the boundary's number of atoms and its repeat, at the crystal's composition. r²SCAN relaxed the lowest candidates, and this is the lowest of those that ended soundly, or the simplest that ties with it. Another form lies within 3% of its energy."}, "in_the_perfect_crystal": [{"form": "in place of Mo", "r²SCAN": {"site_without_the_guest": {"neighbours": "14 Mo at a mean 2.91 Å", "Voronoi_volume_A3": 15.6}, "guest_to_neighbours_A": {"Mo": [2.76, 2.76, 2.76, 2.76, 2.76, 2.76, 2.76, 2.76, 3.11, 3.11, 3.11, 3.11, 3.11, 3.11]}, "guest_Voronoi_volume_A3": 15.9, "largest_move_of_the_host_A": 0.04, "guest_Bader_charge_e": 1.03}}], "at_the_boundary": [{"form": "in place of Mo, on the plane (the roomiest site)", "r²SCAN": {"site_without_the_guest": {"neighbours": "14 Mo at a mean 3.00 Å", "Voronoi_volume_A3": 18.1}, "guest_to_neighbours_A": {"Mo": [2.8, 2.81, 2.84, 2.84, 2.86, 2.88, 2.95, 2.97, 3.07, 3.09, 3.19, 3.21, 3.29, 3.3]}, "guest_Voronoi_volume_A3": 18.3, "largest_move_of_the_host_A": 0.07, "guest_Bader_charge_e": 0.87, "segregation_energy_eV": -0.24}}, {"form": "in place of Mo, 1.2 Å from the plane (the tightest site)", "r²SCAN": {"site_without_the_guest": {"neighbours": "10 Mo at a mean 2.76 Å", "Voronoi_volume_A3": 15.4}, "guest_to_neighbours_A": {"Mo": [2.47, 2.53, 2.66, 2.67, 2.67, 2.81, 2.87, 2.93, 2.93, 2.94, 3.01]}, "guest_Voronoi_volume_A3": 15.3, "largest_move_of_the_host_A": 0.1, "guest_Bader_charge_e": 1.06, "segregation_energy_eV": -0.17}}, {"form": "in place of Mo, 1.9 Å from the plane", "r²SCAN": {"site_without_the_guest": {"neighbours": "13 Mo at a mean 2.93 Å", "Voronoi_volume_A3": 17.0}, "guest_to_neighbours_A": {"Mo": [2.7, 2.71, 2.71, 2.79, 2.79, 2.79, 2.87, 2.99, 3.13, 3.19, 3.19, 3.2, 3.22]}, "guest_Voronoi_volume_A3": 17.4, "largest_move_of_the_host_A": 0.06, "guest_Bader_charge_e": 0.93, "segregation_energy_eV": 0.04}}, {"form": "in place of Mo, 2.9 Å from the plane", "r²SCAN": {"site_without_the_guest": {"neighbours": "14 Mo at a mean 2.90 Å", "Voronoi_volume_A3": 15.7}, "guest_to_neighbours_A": {"Mo": [2.77, 2.77, 2.77, 2.78, 2.78, 2.78, 2.78, 2.82, 2.96, 2.96, 2.96, 3.13, 3.13, 3.14]}, "guest_Voronoi_volume_A3": 15.8, "largest_move_of_the_host_A": 0.09, "guest_Bader_charge_e": 1.05, "segregation_energy_eV": 0.11}}], "lowest_form": {"segregation_energy_eV": {"r²SCAN": -0.24, "PBEsol": -0.13, "RPBE": -0.19}, "agreement": "The methods agree on the sign. In r²SCAN, PBEsol and RPBE the boundary binds the guest. They span 0.11 eV, or 46% of the largest."}, "cohesion": {"method": "The cell is parted at the weakest cut that was found for the clean boundary (others may be as weak) by 13 Å of vacuum, with a dipole correction, and relaxed. The change in the work of separation is the guest's energy on the faces less that in its lowest form at the boundary (Rice and Wang's measure), so a positive one strengthens it and a negative one embrittles it. This is ideal brittle parting, with no plasticity, and it matters only as far as the guest gathers there. r²SCAN relaxed 3 of the potential's forms on the faces.", "lab_check": "This sort passed its lab check, of the sign of a guest's effect on cohesion in metals. Most of those measurements are loose, and the size of the change is unchecked.", "with_the_guest_in_its_lowest_form_on_or_just_under_either_face": {"form": "added, 0.9 Å beyond the outermost plane of a face", "r²SCAN": {"guest_to_neighbours_A": {"Mo": [2.6, 2.76, 2.76, 2.76, 3.02, 3.02, 3.02]}, "largest_move_of_the_host_A": 0.21, "guest_Bader_charge_e": 0.45, "change_in_work_function_eV": 0.19, "segregation_energy_eV": -0.71}, "change_in_work_of_separation_eV_per_guest": {"r²SCAN": -0.47, "PBEsol": -0.61, "RPBE": -0.42}, "at_this_coverage": {"r²SCAN": {"J_m2": -0.11, "percent_of_the_clean_work": -2.5}}, "agreement": "The methods agree on the sign. In r²SCAN, PBEsol and RPBE it lowers the work of separation of the boundary. They span 0.19 eV, or 31% of the largest.", "on_another_form": "In PBEsol the change is that of another of r²SCAN's forms there, which lies lower in that method."}, "with_the_guest_left_where_that_cut_finds_it": {"form": "in place of Mo, in the outermost plane of a face", "r²SCAN": {"site_without_the_guest": {"neighbours": "7 Mo at a mean 2.75 Å"}, "guest_to_neighbours_A": {"Mo": [2.63, 2.75, 2.75, 2.75, 2.96, 2.96, 2.96]}, "largest_move_of_the_host_A": 0.1, "guest_Bader_charge_e": 0.51, "change_in_work_function_eV": 0.06, "segregation_energy_eV": -0.71}, "change_in_work_of_separation_eV_per_guest": {"r²SCAN": -0.46, "PBEsol": -0.61, "RPBE": -0.45}, "at_this_coverage": {"r²SCAN": {"J_m2": -0.11, "percent_of_the_clean_work": -2.4}}, "agreement": "The methods agree on the sign. In r²SCAN, PBEsol and RPBE it lowers the work of this parting, which isn't the easiest. They span 0.16 eV, or 26% of the largest."}}, "structure": {"about": "The lowest form at the boundary, relaxed in r²SCAN, in Å, from the guest outwards. The boundary is normal to z.", "cell": [[8.912, 0.0, 0.0], [4.456, 7.718, 0.0], [0.0, 0.0, 27.811]], "atoms": "Al 0.00 0.00 0.00; Mo -0.06 -2.51 -1.25; Mo -2.22 1.17 1.24; Mo -0.06 0.12 -2.84; Mo 0.05 -0.13 2.84; Mo 2.31 1.16 1.23; Mo 2.18 1.43 -1.22; Mo -2.29 1.41 -1.21; Mo 0.05 -2.71 1.20; Mo 0.05 2.42 1.89; Mo 2.15 -1.16 -1.89; Mo -2.27 -1.17 -1.91; Mo -2.17 -1.40 1.91; Mo 2.27 -1.41 1.92; Mo -0.06 2.69 -1.92; Mo -4.46 -0.03 0.00; Mo -2.25 -3.85 0.01; Mo -0.06 -2.47 -3.79; Mo -2.19 1.17 3.79; Mo 2.28 1.17 3.79; Mo 2.18 1.40 -3.79; Mo -2.30 1.41 -3.79; Mo 0.05 -2.71 3.79; Mo -2.17 3.73 2.86; Mo 2.18 -3.73 -2.86; Mo 2.27 3.73 2.85; Mo -2.30 -3.73 -2.86; Mo 4.40 0.12 -2.85; Mo -4.41 -0.15 2.86; Mo 0.05 2.43 4.67; Mo 2.16 -1.16 -4.67; Mo -4.52 -2.46 -1.21; Mo -4.41 -2.70 1.21; Mo -2.29 -1.16 -4.67; Mo -2.18 -1.42 4.67; Mo 2.27 -1.42 4.68; Mo -0.06 2.69 -4.68; Mo 4.50 2.46 1.92; Mo 4.40 2.67 -1.92; Mo 0.05 -0.13 5.58; Mo -0.06 0.12 -5.58; Mo -4.52 -2.45 -3.77; Mo -4.41 -2.71 3.77; Mo 4.50 2.44 4.68; Mo -0.06 -2.45 -6.50; Mo -2.18 1.15 6.50; Mo 4.39 2.69 -4.68; Mo 2.28 1.15 6.50; Mo 2.17 1.41 -6.50; Mo -2.29 1.41 -6.50; Mo 0.05 -2.71 6.50; Mo -2.18 3.73 5.58; Mo 2.17 -3.73 -5.58; Mo 2.28 3.73 5.58; Mo -2.29 -3.73 -5.58; Mo 4.39 0.12 -5.58; Mo -4.41 -0.14 5.58; Mo -6.67 -3.85 0.00; Mo 0.05 2.43 7.40; Mo 2.16 -1.16 -7.40; Mo -2.29 -1.16 -7.41; Mo -2.18 -1.42 7.40; Mo 2.27 -1.42 7.41; Mo -0.06 2.69 -7.41; Mo -4.52 -2.45 -6.50; Mo -4.41 -2.71 6.49; Mo 0.05 -0.14 8.33; Mo -0.06 0.13 -8.33; Mo 4.50 2.44 7.41; Mo 4.39 2.70 -7.41; Mo -2.18 3.72 8.33; Mo 2.17 -3.73 -8.33; Mo 2.28 3.72 8.33; Mo -2.29 -3.73 -8.33; Mo 4.39 0.12 -8.33; Mo -4.41 -0.14 8.33; Mo -0.06 -2.45 -9.23; Mo -2.18 1.15 9.23; Mo 2.28 1.15 9.23; Mo 2.16 1.41 -9.23; Mo -2.29 1.41 -9.23; Mo 0.05 -2.71 9.23; Mo 0.05 2.44 10.12; Mo 2.17 -1.17 -10.12; Mo -2.29 -1.17 -10.12; Mo -2.18 -1.42 10.12; Mo 2.27 -1.42 10.12; Mo -0.06 2.70 -10.12; Mo -4.52 -2.44 -9.23; Mo -4.41 -2.71 9.23; Mo -0.07 0.13 -11.05; Mo 0.05 -0.14 11.05; Mo 4.50 2.44 10.12; Mo 4.39 2.69 -10.12; Mo -2.18 3.72 11.05; Mo 2.16 -3.73 -11.05; Mo 2.28 3.72 11.05; Mo -2.29 -3.73 -11.05; Mo 4.39 0.13 -11.05; Mo -4.41 -0.14 11.05; Mo -0.06 -2.45 -11.99; Mo -2.18 1.16 11.99; Mo 2.27 1.16 11.99; Mo 2.17 1.41 -11.99; Mo -2.29 1.41 -11.99; Mo 0.04 -2.70 11.99; Mo 0.05 2.44 12.69; Mo 2.16 -1.16 -12.69; Mo -2.29 -1.16 -12.69; Mo -2.18 -1.42 12.69; Mo 2.27 -1.42 12.69; Mo -0.06 2.70 -12.69; Mo -4.52 -2.45 -11.99; Mo -4.41 -2.70 11.99; Mo 4.50 2.44 12.69; Mo 4.39 2.70 -12.69; Mo -0.01 0.00 -13.90; Mo 4.45 0.00 -13.90; Mo 2.22 3.86 -13.90; Mo 6.68 3.86 -13.90"}, "run_times": ["relaxations with the learned potential PET-MAD, which propose the guest's sites, 3 runs (120 to 128 atoms): 91 to 113 s each on 16 vCPUs (AMD EPYC).", "r²SCAN relaxation, 14 runs (120 to 129 atoms): 158 to 599 s each on 8 vCPUs (AMD EPYC).", "r²SCAN single point, with a search for lower electronic states, in the DFT code (128 atoms): 340 s on 16 vCPUs (AMD EPYC).", "r²SCAN single point, with a search for lower electronic states, in the DFT code, 11 runs (120 to 128 atoms): 37 to 72 s each on one H200.", "PBEsol stresses of the perfect crystal, for its lattice, in the DFT code (1 atoms): 5 s on 16 vCPUs (AMD EPYC).", "PBEsol single point, with a search for lower electronic states, in the DFT code, 2 runs (128 atoms): 144 to 150 s each on 16 vCPUs (AMD EPYC).", "RPBE stresses of the perfect crystal, for its lattice, in the DFT code (1 atoms): 4 s on 16 vCPUs (AMD EPYC).", "RPBE single point, with a search for lower electronic states, in the DFT code, 2 runs (128 atoms): 100 to 115 s each on 16 vCPUs (AMD EPYC).", "PBEsol single point, with a search for lower electronic states, in the DFT code, 3 runs (120 atoms): 19 to 24 s each on one H200.", "RPBE single point, with a search for lower electronic states, in the DFT code, 4 runs (120 to 121 atoms): 22 to 35 s each on one H200.", "r²SCAN relaxation, in which at least one calculation stopped for want of memory, 5 runs: 527 to 776 s each on 8 vCPUs (AMD EPYC).", "r²SCAN relaxation, 5 runs (120 to 121 atoms): 14 to 19 s each on one H200.", "PBEsol single point, with a search for lower electronic states, in the DFT code, 2 runs (120 to 121 atoms): 25 to 34 s each on one H100.", "RPBE single point, with a search for lower electronic states, in the DFT code (120 atoms): 25 s on one H100."]}